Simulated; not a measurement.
{"formula": "Nb2WS6", "space_group": "C2/m", "property": "plasma frequency and Fermi velocity", "method": {"name": "r²SCAN+rVV10", "program": "The DFT code and BoltzTraP2 26.3.1", "known_error": "In our tests on 28 metals, its plasma frequencies missed the measured ones by 13% in the median and were mostly too high, most of all in the magnets Fe and FeSn, at 1.7 and 2.6 times the measured."}, "notes": ["BoltzTraP2 interpolated the bands from 14930 irreducible k-points. The sums over the Fermi surface are at 300 K, without spin–orbit coupling. The plasma frequency is Drude's, unscreened. All electrons are taken to have one mean free path λ, which isn't calculated. Correlations that make electrons heavier are left out."], "values": {"plasma_frequency_eV": 1.82, "rms_fermi_velocity_1e5_m_per_s": 2.7, "resistivity_times_mean_free_path_1e-16_ohm_m2": 44.3, "lowest_plasma_frequency_eV": 1.02, "highest_plasma_frequency_eV": 2.62, "resistivity_times_mean_free_path_along_best_axis_1e-16_ohm_m2": 22.8, "resistivity_times_mean_free_path_along_worst_axis_1e-16_ohm_m2": 117}, "structure": {"cell": {"a": 15.616, "b": 3.354, "c": 7.097, "beta": 109.64}, "sites": [["W", "2a", 0, 0, 0], ["Nb", "4i", 0.35, 0, 0.7007], ["S", "4i", 0.1667, 0, 0.0685], ["S", "4i", 0.172, 0, 0.5699], ["S", "4i", 0.5088, 0, 0.7547]], "relaxed_in": "r²SCAN+rVV10", "starting_structure": "a guess, made by putting other elements into a known structure and scaling its cell"}, "ground_state": {"method": "r²SCAN+rVV10", "program": "dft", "energy_above_hull_meV_per_atom": 113, "magnetic_order": "none"}, "notes_on_the_results": {"notes": ["The plasma frequency is 2.62 eV along b, 1.42 at 3° from the normal to the ab plane and 1.02 at 3° from a, with a root mean square of 1.82. On their own k-mesh, these sums have 0.34 states per eV and atom at the Fermi level.", "The resistivity times λ is 22.8 × 10⁻¹⁶ Ω m² along b, 65.3 at 4° from the normal to the ab plane and 117 at 4° from a, with a harmonic mean of 44.3."]}, "run_times": {"this_property": ["r²SCAN+rVV10 single point with band energies, 23 runs (9 atoms, 288 k-points): from 8 s (bands at 320 k-points) to 67 s (bands at 1,659 k-points) on 16 vCPUs, summing to 7.5 min.", "BoltzTraP2, band interpolation and Boltzmann transport, 4 runs (9 atoms, 5 bands): from 3 s (128 irreducible k-points) to 32 s (2,480 irreducible k-points) on 4 vCPUs (AMD EPYC), summing to 43 s.", "BoltzTraP2, band interpolation and Boltzmann transport, 2 runs (9 atoms, 5 bands): 2.4 min (7,192 irreducible k-points) and 12 min (14,930 irreducible k-points) on 32 vCPUs.", "Together these used 9.5 vCPU-hours."]}}